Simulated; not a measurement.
{"material": "amorphous Si₄₇Y₂₅Al₁₈Ti₁₀ oxynitride with 36% N", "family": "silicate, aluminate and oxynitride glasses", "design": {"Al": 18, "Mg": 0, "Sr": 0, "La": 0, "Y": 25, "Sc": 0, "Ta": 0, "Ti": 10, "nitrogen": 36}, "nominal_atomic_percent": {"Si": 18.7, "Y": 9.95, "Al": 7.16, "Ti": 3.98, "O": 38.53, "N": 21.67}, "method": "One small cell of this glass, which a learned potential quenched from the melt. r²SCAN in the DFT code relaxed the atoms without spin, in a cell whose volume the potential had set, and HSE06 was run on the result. A gap lies between a cell's highest filled and lowest empty levels at Γ, so tail and defect states count. The formation energy is from the elements' crystals and O₂ and N₂ molecules, with no correction. The quench is many orders of magnitude faster than any real melt's, and the glass has no hydrogen or pores, so a deposited film may be denser or lighter. This composition may crystallise, unmix or lose nitrogen when it is really melted.", "check_against_measurements": "None of these values has been checked against measurements.", "atoms_in_the_cell": {"Al": 6, "N": 18, "O": 32, "Si": 16, "Ti": 3, "Y": 8}, "shows_crystalline_order": false, "formation_energy_ev_per_atom": -2.478, "r2scan_gap_ev": 2.467, "hse06_gap_ev": 3.673, "relaxation": {"converged": true, "steps": 8, "energy_change_ev": -0.172, "largest_force_left_ev_per_angstrom": 0.018}, "structure_from_the_learned_potential": {"cubic_cell_side_angstrom": 10.157, "positions_angstrom": {"Al": [[9.064, 5.562, 4.347], [2.279, 2.289, 1.651], [8.449, 1.184, 9.761], [6.13, 9.886, 8.005], [7.308, 2.143, 6.908], [0.034, 7.59, 2.041]], "N": [[9.213, 8.908, 6.229], [2.554, 8.906, 8.754], [9.247, 0.957, 4.48], [7.06, 1.431, 8.588], [6.805, 2.651, 3.306], [2.466, 3.371, 0.164], [3.825, 8.301, 0.974], [5.719, 2.738, 0.756], [8.986, 2.779, 6.71], [5.557, 0.213, 2.034], [9.839, 6.092, 5.896], [2.334, 7.905, 6.224], [8.355, 7.619, 0.726], [4.86, 4.601, 4.479], [5.062, 8.486, 7.215], [4.182, 7.85, 3.816], [4.892, 0.355, 9.426], [6.049, 6.249, 9.739]], "O": [[6.188, 3.284, 6.023], [9.066, 6.696, 3.053], [7.165, 8.628, 8.708], [1.424, 7.51, 3.172], [7.394, 6.868, 6.781], [9.32, 9.827, 9.433], [5.002, 5.61, 7.002], [0.678, 1.763, 2.316], [3.386, 3.478, 6.445], [3.151, 3.108, 2.995], [0.285, 4.819, 1.152], [3.946, 5.643, 2.131], [1.104, 2.603, 5.347], [1.748, 0.038, 4.009], [1.03, 7.7, 0.549], [4.777, 2.946, 8.543], [0.784, 4.24, 8.157], [7.528, 4.978, 1.411], [7.908, 1.237, 1.307], [7.059, 0.498, 6.253], [2.986, 0.802, 0.995], [2.762, 6.17, 9.596], [7.284, 8.924, 4.381], [3.177, 0.314, 6.757], [2.31, 5.275, 4.34], [9.352, 2.672, 9.538], [9.524, 7.477, 8.313], [6.121, 7.196, 2.132], [0.886, 1.517, 8.004], [9.79, 9.397, 2.444], [9.378, 3.782, 4.051], [7.288, 5.256, 4.484]], "Si": [[7.112, 6.424, 0.921], [8.616, 8.328, 9.401], [6.422, 3.886, 4.29], [4.354, 10.008, 0.876], [5.68, 1.916, 9.457], [9.006, 7.28, 6.68], [0.299, 0.462, 3.288], [2.506, 7.802, 10.049], [10.065, 2.844, 8.043], [6.317, 1.75, 1.979], [4.426, 7.31, 2.245], [3.387, 8.836, 7.239], [9.678, 2.564, 5.143], [3.481, 4.678, 3.455], [4.77, 4.229, 6.199], [8.229, 9.896, 5.322]], "Ti": [[5.985, 6.974, 8.054], [2.428, 8.303, 4.331], [1.39, 4.806, 9.95]], "Y": [[7.521, 9.157, 2.257], [6.008, 7.133, 4.941], [0.649, 9.483, 7.64], [8.896, 3.439, 1.837], [4.563, 4.55, 0.021], [1.717, 5.554, 6.346], [2.903, 1.747, 5.067], [2.941, 1.543, 8.803]]}}, "structure_relaxed_by_dft": {"cubic_cell_side_angstrom": 10.157, "positions_angstrom": {"Al": [[9.128, 5.516, 4.368], [2.277, 2.316, 1.672], [8.429, 1.188, 9.742], [6.082, 9.845, 8.092], [7.309, 2.117, 6.883], [0.064, 7.577, 2.08]], "N": [[9.22, 8.874, 6.19], [2.508, 8.905, 8.767], [9.267, 0.943, 4.457], [7.019, 1.401, 8.555], [6.802, 2.671, 3.293], [2.471, 3.379, 0.176], [3.813, 8.298, 0.985], [5.706, 2.747, 0.728], [8.992, 2.752, 6.691], [5.532, 0.241, 2.059], [9.838, 6.044, 5.935], [2.307, 7.894, 6.245], [8.346, 7.634, 0.734], [4.878, 4.644, 4.483], [5.043, 8.494, 7.239], [4.21, 7.864, 3.836], [4.889, 0.342, 9.463], [6.046, 6.299, 9.717]], "O": [[6.18, 3.284, 6.021], [9.15, 6.602, 3.052], [7.173, 8.597, 8.698], [1.442, 7.553, 3.239], [7.403, 6.861, 6.767], [9.304, 9.834, 9.418], [4.976, 5.596, 7.046], [0.679, 1.768, 2.318], [3.382, 3.497, 6.419], [3.175, 3.12, 3.012], [0.269, 4.813, 1.107], [3.938, 5.656, 2.13], [1.125, 2.548, 5.369], [1.775, 0.057, 4.01], [1.046, 7.68, 0.6], [4.73, 2.912, 8.527], [0.768, 4.255, 8.164], [7.453, 4.979, 1.396], [7.879, 1.252, 1.29], [7.084, 0.519, 6.165], [2.984, 0.822, 1.019], [2.758, 6.168, 9.588], [7.322, 8.902, 4.338], [3.126, 0.292, 6.756], [2.295, 5.258, 4.335], [9.293, 2.696, 9.519], [9.538, 7.471, 8.309], [6.123, 7.206, 2.152], [0.877, 1.552, 8.035], [9.8, 9.378, 2.467], [9.425, 3.745, 4.043], [7.336, 5.232, 4.508]], "Si": [[7.102, 6.444, 0.91], [8.634, 8.321, 9.399], [6.43, 3.902, 4.288], [4.333, 10.0, 0.905], [5.654, 1.913, 9.442], [9.02, 7.262, 6.69], [0.323, 0.455, 3.275], [2.495, 7.797, 10.06], [10.048, 2.866, 8.046], [6.289, 1.779, 1.968], [4.42, 7.322, 2.263], [3.361, 8.82, 7.256], [9.701, 2.527, 5.131], [3.484, 4.7, 3.468], [4.773, 4.24, 6.197], [8.249, 9.882, 5.291]], "Ti": [[6.0, 6.976, 8.02], [2.453, 8.338, 4.356], [1.387, 4.802, 9.941]], "Y": [[7.521, 9.205, 2.233], [6.04, 7.142, 4.889], [0.666, 9.548, 7.548], [8.876, 3.471, 1.828], [4.577, 4.564, 10.155], [1.735, 5.58, 6.355], [2.952, 1.752, 5.056], [2.916, 1.526, 8.866]]}}, "run_times": ["a learned potential's quench at 7 K/ps in LAMMPS, 4 melts to a run, 4 runs (402 atoms): 3,453 to 3,604 s each on 4 vCPUs (Intel Xeon).", "a learned potential's quench of 6 small cells in LAMMPS (78 atoms): 237 s on 4 vCPUs (AMD EPYC).", "r²SCAN relaxation, 6 runs (78 to 83 atoms): 25 to 82 s each on 16 vCPUs (AMD EPYC, Intel Xeon).", "r²SCAN single point, 6 runs (78 to 83 atoms): 7 to 21 s each on 16 vCPUs (AMD EPYC, Intel Xeon).", "HSE06 single point, 6 runs (78 to 83 atoms): 13 to 30 s each on 16 vCPUs (AMD EPYC, Intel Xeon)."]}